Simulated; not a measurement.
{"material": "P6₃mc CdSe(11-20) on P2/c YTaO₄(010)", "family": "junctions of semiconductors and insulators", "design": {"substrate": "YTaO4", "film": "CdSe", "fit": 1}, "method": "One abrupt interface between two stoichiometric slabs in vacuum, at 0 K, with the film strained to the substrate. Indices are on the axes of each space group's standard setting. Each crystal was relaxed beforehand in r²SCAN+rVV10 in VASP. The learned potential PET-MAD ranked its faces and endings, and with D3 chose the arrangement, and but for magnetic metals and some other magnets set the film's thinning and inner displacements and each slab's far face, which DFT holds as they are. r²SCAN+rVV10 in our DFT code (PAW, 480 eV, dipole correction) relaxed up to 6 Å on each side of the interface, and the same atoms of each slab alone, for up to three pairs of endings. The values are those of the pair with the highest work of separation less the cost of its two cuts, which is the potential's less what the bare slabs gain in DFT. Band edges are those of the unstrained bulk crystals in HSE06, plus any spin–orbit shift from r²SCAN in VASP, lined up by the atoms' potentials in each slab's middle, and followed to the interface along any field there.", "check_against_measurements": {"summary": "The valence offsets were compared with published measurements on 103 pairs, whatever face was measured, and the conduction offsets on 40, many of them derived from measured gaps. They were 0.91 and 0.93 eV off (root mean square). Half of the valence offsets were within 0.38 eV, but 19 missed by over 1 eV, and the worst by 3.9 eV. Sorted afterwards, those with a face that is said to be made neutral by a partly filled plane, or with a warning of a field, did no better than predicting no change, and those with a gap of over 6 eV were about 1.2 eV off. The work and the dipole are unchecked. About a fifth of the library was added after this comparison: most of its magnets, ordered alloys and semimetals, every crystal of over 24 atoms, and those with Pr, Nd or a noble gas.", "properties": {"valence offset": {"bar": "missed, with a mean error in a change of 0.92 eV, against a bar of 0.35 and 1.76 for predicting no change", "least_change_taken_as_resolved": "0.95 eV"}, "conduction offset": {"bar": "missed, with a mean error in a change of 0.70 eV, against a bar of 0.35 and 1.42 for predicting no change", "least_change_taken_as_resolved": "0.95 eV"}}}, "warnings": ["Nothing tests how far the two crystals would react in time, or whether this interface could be grown. Other faces, endings or oxygen contents can give very different values."], "substrate": {"formula": "YTaO4", "space_group": "P2/c", "lattice_lengths_A": [5.108, 5.432, 5.293], "face": "(010)", "cells_in_the_ending": 1, "outer_planes_before_relaxing": "O₂, Y at 0.8 Å, Ta at 1.2 Å, O₂ at 1.9 Å", "on_the_relaxed_bare_face": "each element's outermost atom lies at a depth of 0.0 Å for O, 0.9 Å for Y and 1.1 Å for Ta", "hse06_gap_eV": 5.63, "r2scan_rvv10_gap_without_spin_orbit_coupling_eV": 4.56, "spin_orbit_coupling_included": true, "bare_ionisation_energy_eV": 8.67, "bare_electron_affinity_eV": 3.03}, "film": {"formula": "CdSe", "space_group": "P6_3mc", "lattice_lengths_A": [4.328, 4.328, 7.049], "face": "(11-20)", "cells_in_the_ending": 1, "outer_planes_before_relaxing": "Cd₂Se₂, Cd₂Se₂ at 2.2 Å", "on_the_relaxed_bare_face": "each element's outermost atom lies at a depth of 0.0 Å for Se and 0.7 Å for Cd", "note": "The lattice lengths are the unstrained crystal's, and the bare levels the strained film's.", "hse06_gap_eV": 1.46, "r2scan_rvv10_gap_without_spin_orbit_coupling_eV": 1.08, "spin_orbit_coupling_included": true, "bare_ionisation_energy_eV": 6.16, "bare_electron_affinity_eV": 4.7}, "fit": "1 cell of CdSe(11-20) on 2 of YTaO₄(010), with [0001] along [101], in 53.7 Å² and 140 atoms; the film is strained by +4.1% and −2.3% in the plane and −1.0% along its normal", "values": {"valence_offset_eV": 2.71, "conduction_offset_eV": -1.46, "work_of_separation_J_per_m2": 0.54, "shortest_distance_across_A": 2.35, "interface_dipole_eV": 0.2, "alignment": "straddling (type I), with the lower conduction edge in CdSe and the higher valence edge in CdSe"}, "standard_errors": {}, "definitions": {"valence_offset_eV": "The film's valence edge less the substrate's.", "conduction_offset_eV": "The film's conduction edge less the substrate's.", "work_of_separation_J_per_m2": "The energy to part the interface into two relaxed slabs, with the film still strained.", "shortest_distance_across_A": "The shortest distance between an atom of the substrate and one of the film.", "interface_dipole_eV": "How far joining raises the film's levels against the substrate's, from where a common vacuum level puts them."}, "search": ["the learned potential PET-MAD, with D3's dispersion, relaxed 32 placings, and has a work of separation of 0.60 J/m² for this one", "YTaO₄ ends, before relaxing and in one cell of its face, in O₂, Y at 0.8 Å, Ta at 1.2 Å, O₂ at 1.9 Å", "CdSe ends, before relaxing and in one cell of its face, in Cd₂Se₂, Cd₂Se₂ at 2.2 Å"], "other_endings": [], "bonding": "shortest distance across 2.35 Å (Cd–O, the film's atom first); contacts within 1.17 times their covalent radii and 0.7 Å of both atoms' shortest: Cd–O 3.7 per nm² at 2.35–2.36 Å, Se–Y 3.7 per nm² at 2.99 Å", "structure": {"cell_A": [[-4.507, 5.258, 0.0], [-5.71, -5.258, 0.0], [0.0, 0.0, 57.6]], "symbols": "O O Y Ta O O O O Ta Y O O O O Y Ta O O O O Ta Y O O O O Y Ta O O O O Ta Y O O O O Y Ta O O O O Ta Y O O O O Y Ta O O O O Ta Y O O O O Y Ta O O O O Ta Y O O O O Y Ta O O O O Ta Y O O O O Y Ta O O O O Ta Y O O Cd Cd Se Se Cd Cd Se Se Cd Cd Se Se Cd Cd Se Se Cd Cd Se Se Cd Cd Se Se Cd Cd Se Se Cd Cd Se Se Cd Cd Se Se Cd Cd Se Se Cd Cd Se Se", "substrate_atoms": 96, "positions_from_the_learned_potential_A": [[-3.38, 2.41, 6.61], [-1.43, 0.23, 6.61], [-5.26, -1.31, 7.57], [-2.41, 1.32, 7.72], [-3.77, 0.08, 8.47], [-6.75, -2.71, 8.47], [-6.49, -0.06, 9.28], [-3.43, 2.69, 9.27], [-7.81, -1.31, 9.97], [-5.56, -3.94, 10.32], [-6.64, -2.13, 11.16], [-8.99, -0.5, 11.16], [-3.59, 2.11, 12.06], [-1.22, 0.52, 12.06], [-5.26, -1.31, 12.89], [-2.4, 1.31, 13.27], [-3.74, 0.04, 13.99], [-6.78, -2.67, 13.99], [-6.48, -0.04, 14.67], [-3.43, 2.67, 14.67], [-7.81, -1.31, 15.39], [-5.56, -3.94, 15.78], [-6.63, -2.11, 16.6], [-8.99, -0.52, 16.6], [-3.59, 2.11, 17.49], [-1.22, 0.52, 17.49], [-5.26, -1.31, 18.32], [-2.4, 1.31, 18.71], [-3.74, 0.04, 19.43], [-6.78, -2.67, 19.43], [-6.48, -0.04, 20.1], [-3.43, 2.67, 20.1], [-7.81, -1.31, 20.82], [-5.56, -3.94, 21.21], [-6.63, -2.11, 22.04], [-8.99, -0.52, 22.04], [-3.57, 2.12, 22.93], [-1.23, 0.51, 22.94], [-5.26, -1.32, 23.77], [-2.4, 1.32, 24.12], [-3.71, 0.03, 24.81], [-6.8, -2.67, 24.84], [-6.46, -0.04, 25.67], [-3.5, 2.67, 25.59], [-7.87, -1.31, 26.29], [-5.56, -3.92, 26.64], [-6.94, -2.35, 27.52], [-8.92, -0.39, 27.44], [-3.98, -2.85, 6.61], [-6.53, 0.23, 6.61], [-4.66, 3.95, 7.57], [-7.51, 1.32, 7.72], [-8.88, 0.08, 8.47], [-6.15, 2.55, 8.47], [-1.38, -0.06, 9.28], [-4.03, -2.57, 9.27], [-2.71, -1.31, 9.97], [-4.96, 1.32, 10.32], [-6.04, 3.13, 11.16], [-3.88, -0.5, 11.16], [-4.19, -3.15, 12.06], [-6.33, 0.52, 12.06], [-4.66, 3.94, 12.89], [-7.51, 1.31, 13.27], [-8.84, 0.04, 13.99], [-6.18, 2.59, 13.99], [-1.37, -0.04, 14.67], [-4.04, -2.59, 14.67], [-2.7, -1.31, 15.39], [-4.96, 1.31, 15.78], [-6.03, 3.15, 16.6], [-3.89, -0.52, 16.6], [-4.19, -3.15, 17.49], [-6.33, 0.52, 17.49], [-4.66, 3.94, 18.32], [-7.51, 1.31, 18.71], [-8.84, 0.04, 19.43], [-6.18, 2.59, 19.43], [-1.37, -0.04, 20.1], [-4.04, -2.59, 20.1], [-2.7, -1.31, 20.82], [-4.96, 1.31, 21.21], [-6.03, 3.15, 22.04], [-3.89, -0.52, 22.04], [-4.17, -3.13, 22.96], [-6.33, 0.5, 22.97], [-4.66, 3.94, 23.75], [-7.5, 1.32, 24.15], [-8.82, 0.04, 24.82], [-6.19, 2.59, 24.85], [-1.31, -0.05, 25.59], [-4.08, -2.56, 25.66], [-2.68, -1.28, 26.29], [-4.96, 1.31, 26.64], [-6.21, 2.98, 27.51], [-3.54, -0.19, 27.46], [-7.13, 2.32, 50.28], [-6.15, -1.46, 50.28], [-5.17, 0.81, 50.99], [-4.99, -3.65, 50.98], [-9.88, 0.23, 48.78], [-3.8, 1.09, 48.78], [-8.19, -1.83, 48.68], [-2.07, -0.94, 48.67], [-7.03, 2.82, 46.52], [-6.66, -1.53, 46.53], [-5.33, 0.79, 46.59], [-4.94, -3.55, 46.58], [-9.9, 0.22, 44.43], [-3.83, 1.11, 44.43], [-8.22, -1.82, 44.43], [-2.1, -0.9, 44.43], [-7.05, 2.85, 42.29], [-6.68, -1.52, 42.29], [-5.36, 0.81, 42.29], [-4.96, -3.53, 42.29], [-9.9, 0.22, 40.15], [-3.83, 1.11, 40.15], [-8.22, -1.82, 40.15], [-2.1, -0.9, 40.14], [-7.05, 2.85, 38.0], [-6.68, -1.52, 38.0], [-5.36, 0.81, 38.0], [-4.96, -3.53, 38.0], [-9.9, 0.22, 35.86], [-3.83, 1.11, 35.86], [-8.22, -1.82, 35.86], [-2.1, -0.9, 35.86], [-7.02, 2.87, 33.71], [-6.7, -1.54, 33.71], [-5.4, 0.78, 33.76], [-4.93, -3.5, 33.75], [-9.8, 0.27, 31.59], [-3.88, 1.04, 31.6], [-8.3, -1.89, 31.62], [-2.02, -0.81, 31.63], [-7.03, 2.79, 29.71], [-6.59, -1.55, 29.7], [-5.44, 0.76, 29.55], [-4.89, -3.48, 29.52]], "relaxed_positions_A": [[-3.38, 2.41, 6.61], [-1.43, 0.23, 6.61], [-5.26, -1.31, 7.57], [-2.41, 1.32, 7.72], [-3.77, 0.08, 8.47], [-6.75, -2.71, 8.47], [-6.49, -0.06, 9.28], [-3.43, 2.69, 9.27], [-7.81, -1.31, 9.97], [-5.56, -3.94, 10.32], [-6.64, -2.13, 11.16], [-8.99, -0.5, 11.16], [-3.59, 2.11, 12.06], [-1.22, 0.52, 12.06], [-5.26, -1.31, 12.89], [-2.4, 1.31, 13.27], [-3.74, 0.04, 13.99], [-6.78, -2.67, 13.99], [-6.48, -0.04, 14.67], [-3.43, 2.67, 14.67], [-7.81, -1.31, 15.39], [-5.56, -3.94, 15.78], [-6.63, -2.11, 16.6], [-8.99, -0.52, 16.6], [-3.59, 2.11, 17.49], [-1.22, 0.52, 17.49], [-5.26, -1.31, 18.32], [-2.4, 1.31, 18.71], [-3.74, 0.04, 19.43], [-6.78, -2.67, 19.43], [-6.48, -0.04, 20.1], [-3.43, 2.67, 20.1], [-7.81, -1.31, 20.82], [-5.56, -3.94, 21.21], [-6.63, -2.11, 22.04], [-8.99, -0.52, 22.04], [-3.57, 2.12, 22.93], [-1.23, 0.51, 22.93], [-5.26, -1.32, 23.77], [-2.4, 1.31, 24.13], [-3.71, 0.01, 24.8], [-6.8, -2.66, 24.84], [-6.46, -0.03, 25.67], [-3.49, 2.65, 25.58], [-7.87, -1.31, 26.28], [-5.57, -3.93, 26.65], [-6.95, -2.36, 27.51], [-8.94, -0.41, 27.43], [-3.98, -2.85, 6.61], [-6.53, 0.23, 6.61], [-4.66, 3.95, 7.57], [-7.51, 1.32, 7.72], [-8.88, 0.08, 8.47], [-6.15, 2.55, 8.47], [-1.38, -0.06, 9.28], [-4.03, -2.57, 9.27], [-2.71, -1.31, 9.97], [-4.96, 1.32, 10.32], [-6.04, 3.13, 11.16], [-3.88, -0.5, 11.16], [-4.19, -3.15, 12.06], [-6.33, 0.52, 12.06], [-4.66, 3.94, 12.89], [-7.51, 1.31, 13.27], [-8.84, 0.04, 13.99], [-6.18, 2.59, 13.99], [-1.37, -0.04, 14.67], [-4.04, -2.59, 14.67], [-2.7, -1.31, 15.39], [-4.96, 1.31, 15.78], [-6.03, 3.15, 16.6], [-3.89, -0.52, 16.6], [-4.19, -3.15, 17.49], [-6.33, 0.52, 17.49], [-4.66, 3.94, 18.32], [-7.51, 1.31, 18.71], [-8.84, 0.04, 19.43], [-6.18, 2.59, 19.43], [-1.37, -0.04, 20.1], [-4.04, -2.59, 20.1], [-2.7, -1.31, 20.82], [-4.96, 1.31, 21.21], [-6.03, 3.15, 22.04], [-3.89, -0.52, 22.04], [-4.17, -3.13, 22.96], [-6.34, 0.5, 22.96], [-4.66, 3.94, 23.76], [-7.5, 1.32, 24.15], [-8.82, 0.02, 24.81], [-6.19, 2.6, 24.84], [-1.31, -0.04, 25.58], [-4.08, -2.58, 25.66], [-2.68, -1.28, 26.28], [-4.96, 1.31, 26.66], [-6.2, 3.0, 27.51], [-3.53, -0.17, 27.44], [-7.14, 2.34, 50.29], [-6.16, -1.44, 50.29], [-5.18, 0.83, 51.0], [-5.0, -3.63, 50.99], [-9.89, 0.25, 48.79], [-3.81, 1.11, 48.79], [-8.2, -1.81, 48.69], [-2.08, -0.92, 48.68], [-7.04, 2.84, 46.53], [-6.67, -1.51, 46.54], [-5.34, 0.81, 46.6], [-4.95, -3.53, 46.59], [-9.91, 0.24, 44.44], [-3.84, 1.13, 44.44], [-8.23, -1.8, 44.44], [-2.11, -0.88, 44.44], [-7.06, 2.87, 42.3], [-6.69, -1.5, 42.3], [-5.37, 0.83, 42.3], [-4.96, -3.51, 42.3], [-9.91, 0.24, 40.15], [-3.84, 1.13, 40.15], [-8.23, -1.8, 40.16], [-2.11, -0.88, 40.15], [-7.06, 2.87, 38.01], [-6.69, -1.5, 38.01], [-5.37, 0.83, 38.01], [-4.96, -3.51, 38.01], [-9.91, 0.24, 35.87], [-3.84, 1.13, 35.87], [-8.23, -1.8, 35.87], [-2.11, -0.88, 35.87], [-7.03, 2.88, 33.72], [-6.71, -1.53, 33.72], [-5.41, 0.79, 33.77], [-4.93, -3.48, 33.76], [-9.8, 0.29, 31.6], [-3.9, 1.05, 31.61], [-8.32, -1.88, 31.64], [-2.02, -0.79, 31.65], [-7.01, 2.82, 29.72], [-6.61, -1.56, 29.71], [-5.46, 0.75, 29.56], [-4.87, -3.46, 29.52]], "largest_force_eV_per_A": 0.071}, "run_times": ["structure search with the learned potential PET-MAD and D3 (140 atoms): 305 s on 16 vCPUs (AMD EPYC).", "r²SCAN+rVV10 potentials and edges of a bulk crystal in our DFT code, 2 runs (4 to 12 atoms): 4 to 6 s each on 16 vCPUs (AMD EPYC).", "HSE06 band edges of a bulk crystal in our DFT code, 2 runs (4 to 12 atoms): 12 to 26 s each on 16 vCPUs (AMD EPYC, Intel Xeon).", "r²SCAN+rVV10 relaxation of a slab in our DFT code, 3 runs (44 to 140 atoms): 36 to 180 s each on 16 vCPUs (AMD EPYC, Intel Xeon).", "r²SCAN+rVV10 single point of a slab in our DFT code, 3 runs (44 to 140 atoms): 40 to 216 s each on 16 vCPUs (AMD EPYC)."]}